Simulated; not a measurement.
{"material": "P-3m1 SbTe(0001) on P6₃/mmc GaS(0001)", "family": "junctions of semiconductors and insulators", "design": {"substrate": "GaS", "film": "SbTe", "fit": 1}, "method": "Our DFT code. r²SCAN+rVV10 with PAW at 480 eV and a dipole correction, on two stoichiometric slabs that meet at one interface, in vacuum. A metal's slab is about 12 Å thick, and another's about 18 to 22 Å, or less in the densest crystals. The learned potential PET-MAD, with D3, thins the strained film, relaxes each slab's far face, and searches the placings of a few stored endings. It moves a magnetic metal, and some other magnets, only as a whole, and those thin as a usual metal does. For up to three pairs of endings, DFT then relaxes up to 6 Å on each side of the interface, with the rest of the film rigid, and the same atoms of each slab alone. The values are those of the pair with the highest work of separation less the cost of its two cuts, which is the potential's less what the bare slabs gain in DFT. Band edges are the unstrained bulk crystals' in HSE06, plus spin–orbit shifts from r²SCAN in VASP where an element is as heavy as Cu (in a magnet, only with Se, Br, Te or I). They are lined up by the atoms' potentials in each slab's middle, and followed to the interface along any field there. Where a metal's carriers enter r²SCAN's own bands, they are read just behind the relaxed atoms. The crystals were relaxed once beforehand in VASP's r²SCAN+rVV10, and PET-MAD ranked their faces.", "check_against_measurements": {"summary": "The valence offsets were compared with published measurements on 103 pairs, whatever face was measured, and the conduction offsets on 40, many of them derived from measured gaps. They were 0.91 and 0.93 eV off (root mean square). Half of the valence offsets were within 0.38 eV, but 19 missed by over 1 eV, and the worst by 3.9 eV. Sorted afterwards, those with a face that is said to be made neutral by a partly filled plane, or with a warning of a field, did no better than predicting no change, and those with a gap of over 6 eV were about 1.2 eV off. The work and the dipole are unchecked. About a fifth of the library was added after this comparison: most of its magnets, ordered alloys and semimetals, every crystal of over 24 atoms, and those with Pr, Nd or a noble gas.", "properties": {"valence offset": {"bar": "missed, with a mean error in a change of 0.92 eV, against a bar of 0.35 and 1.76 for predicting no change", "least_change_taken_as_resolved": "0.95 eV"}, "conduction offset": {"bar": "missed, with a mean error in a change of 0.70 eV, against a bar of 0.35 and 1.42 for predicting no change", "least_change_taken_as_resolved": "0.95 eV"}}}, "no_result": "The band edges of bulk SbTe couldn't be calculated, so no DFT was run on the interface. The electrons did not reach self-consistency.", "run_times": ["structure search with the learned potential PET-MAD and D3 (84 atoms): 114 s on 16 vCPUs (AMD EPYC).", "r²SCAN+rVV10 potentials and edges of a bulk crystal in our DFT code, 2 runs (8 to 12 atoms): 5 to 6 s each on 16 vCPUs (AMD EPYC).", "HSE06 band edges of a bulk crystal in our DFT code, 2 runs (8 to 12 atoms): 5 to 38 s each on 16 vCPUs (AMD EPYC)."]}